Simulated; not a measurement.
{"material": "Fm-3m LaSb(100) on P6₃/mmc InGaO₃(10-12)", "family": "metals on semiconductors and insulators", "design": {"substrate": "InGaO3", "film": "LaSb", "fit": 1}, "method": "One abrupt interface between two stoichiometric slabs in vacuum, at 0 K, with the film strained to the substrate. Indices are on the axes of each space group's standard setting. Each crystal was relaxed beforehand in r²SCAN+rVV10 in VASP. The learned potential PET-MAD ranked its faces and endings, and with D3 chose the arrangement, and but for magnetic metals and some other magnets set the film's thinning and inner displacements and each slab's far face, which DFT holds as they are. r²SCAN+rVV10 in our DFT code (PAW, 480 eV, dipole correction) relaxed up to 6 Å on each side of the interface, and the same atoms of each slab alone, for up to three pairs of endings. The values are those of the pair with the highest work of separation less the cost of its two cuts, which is the potential's less what the bare slabs gain in DFT. Band edges are those of the unstrained bulk crystals in HSE06, plus any spin–orbit shift from r²SCAN in VASP, lined up by the atoms' potentials in each slab's middle, and followed to the interface along any field there.", "check_against_measurements": {"summary": "The barriers were compared with published measurements on 249 pairs, whatever face was measured and with a pair's two barriers related by its measured gap, and were 0.45 eV off for electrons and 0.53 for holes (root mean square), with the largest misses on wide gaps. Their differences between two substrates under one metal beat predicting none, though for electrons only narrowly without the gaps of over 5 eV, but those between two metals on one substrate didn't: they were 0.44 eV off against 0.38, though 70% of those measured at 0.2 eV or more had the right sign. The works were compared with those of 62 pairs, mostly from liquid drops on ceramics or glass and then raised by 28% (the median by which the solid metals' calculated surface energies exceed their liquids' measured surface tensions), and were 0.76 J/m² too high on average, most of all on nitrides, SiC and diamond, and their differences were worse than predicting none (1.04 against 0.54 J/m²). The dipole is unchecked. Where two metals' barriers were calculated to differ by 0.65 eV or more, the measured difference was typically a third of that, so a ranking of metals is the calculation's, and may not hold in real contacts. The 25 electron barriers that were calculated at 0.6 eV or less, with 1.5 eV or more for holes, were 0.5 eV too low on average. About a fifth of the library was added after this comparison: most of its magnets, ordered alloys and semimetals, every crystal of over 24 atoms, and those with Pr, Nd or a noble gas. Eleven electron barriers with those metals, seven of them Cr's, were then 0.77 eV off, or 0.43 without Cr on BN, which was 2.2 eV too low. Three more were stopped unfinished.", "properties": {"electron barrier": {"bar": "missed, with an error in a change of substrate of 0.63 eV, against a bar of 0.40 and 1.31 for predicting no change", "least_change_taken_as_resolved": "0.65 eV"}, "hole barrier": {"bar": "missed, with an error in a change of substrate of 0.80 eV, against a bar of 0.40 and 1.71 for predicting no change", "least_change_taken_as_resolved": "0.8 eV"}}, "failed": {"a barrier's change between two metals on one substrate": "an error of 0.44 eV, against a bar of 0.40 and 0.38 for predicting no change", "work of separation": "an error in a change of 1.04 J/m², against a bar of 0.45 and 0.54 for predicting no change"}}, "known_limit": "Against measurements of liquid metals on crystals with a gap, this method's works of separation did worse than predicting no change. They are those of ideal, clean faces, and can be many times the measured ones, above all on diamond, SiC and nitrides.", "warnings": ["Nothing tests how far the two crystals would react in time, or whether this interface could be grown. Other faces, endings or oxygen contents can give very different values."], "caution": "Some of these results are doubtful; see the notes after them.", "substrate": {"formula": "InGaO3", "space_group": "P6_3/mmc", "lattice_lengths_A": [3.322, 3.322, 12.027], "face": "(10-12)", "cells_in_the_ending": 1, "outer_planes_before_relaxing": "O₂, GaO at 0.9 Å, In₂ at 1.3 Å, GaO at 1.7 Å (the cut goes through a plane of O₄, and leaves it partly filled, with O₂)", "on_the_relaxed_bare_face": "each element's outermost atom lies at a depth of 0.0 Å for O, 0.9 Å for Ga and 1.0 Å for In", "hse06_gap_eV": 3.3, "r2scan_rvv10_gap_without_spin_orbit_coupling_eV": 2.19, "spin_orbit_coupling_included": true, "bare_ionisation_energy_eV": 9.22, "bare_electron_affinity_eV": 5.92}, "film": {"formula": "LaSb", "space_group": "Fm-3m", "lattice_lengths_A": [6.539, 6.539, 6.539], "face": "(100)", "cells_in_the_ending": 1, "outer_planes_before_relaxing": "LaSb, LaSb at 3.3 Å", "on_the_relaxed_bare_face": "each element's outermost atom lies at a depth of 0.0 Å for Sb and 0.1 Å for La", "note": "The lattice lengths are the unstrained crystal's, and the bare levels the strained film's.", "bare_work_function_eV": 3.97}, "fit": "4 cells of LaSb(100) on 2 of InGaO₃(10-12), with [001] along [1-210], in 88.6 Å² and 172 atoms; the film is strained by +1.9% and +1.6% in the plane and −0.2% along its normal", "values": {"electron_barrier_eV": -0.29, "hole_barrier_eV": 3.59, "work_of_separation_J_per_m2": 1.29, "shortest_distance_across_A": 2.23, "interface_dipole_eV": -1.67}, "standard_errors": {"electron_barrier_eV": 0.29, "hole_barrier_eV": 0.29, "interface_dipole_eV": 0.29}, "definitions": {"electron_barrier_eV": "The substrate's conduction edge less the Fermi level.", "hole_barrier_eV": "The Fermi level less the substrate's valence edge.", "work_of_separation_J_per_m2": "The energy to part the interface into two relaxed slabs, with the film still strained.", "shortest_distance_across_A": "The shortest distance between an atom of the substrate and one of the film.", "interface_dipole_eV": "How far joining raises the film's levels against the substrate's, from where a common vacuum level puts them.", "standard_errors": "Rough allowances for tied endings, a field in a slab, charge in r²SCAN's bands or a semimetal's gap on the k-mesh. They aren't statistical, and leave out the method's own error."}, "search": ["the learned potential PET-MAD, with D3's dispersion, relaxed 32 placings, and has a work of separation of 1.40 J/m² for this one", "InGaO₃ ends, before relaxing and in one cell of its face, in O₂, GaO at 0.9 Å, In₂ at 1.3 Å, GaO at 1.7 Å (the cut goes through a plane of O₄, and leaves it partly filled, with O₂)", "LaSb ends, before relaxing and in one cell of its face, in LaSb, LaSb at 3.3 Å"], "other_endings": [], "bonding": "shortest distance across 2.23 Å (La–O, the film's atom first); contacts within 1.17 times their covalent radii and 0.7 Å of both atoms' shortest: La–O 6.8 per nm² at 2.23–2.86 Å, Sb–In 1.1 per nm² at 3.05 Å, La–In 1.1 per nm² at 3.39 Å", "structure": {"cell_A": [[6.643, 0.0, 0.0], [0.0, 13.332, 0.0], [0.0, 0.0, 43.2]], "symbols": "O O Ga O In In O Ga O O O O Ga O In In O Ga O O O O Ga O In In O Ga O O O O Ga O In In O Ga O O O O Ga O In In O Ga O O O O Ga O In In O Ga O O O O Ga O In In O Ga O O O O Ga O In In O Ga O O O O Ga O In In O Ga O O O O Ga O In In O Ga O O O O Ga O In In O Ga O O O O Ga O In In O Ga O O O O Ga O In In O Ga O O O O Ga O In In O Ga O O La Sb La Sb La Sb La Sb La Sb La Sb La Sb La Sb La Sb La Sb La Sb La Sb La Sb La Sb La Sb La Sb", "substrate_atoms": 140, "positions_from_the_learned_potential_A": [[1.64, 6.36, 6.8], [1.66, 2.35, 7.09], [0.0, 2.12, 7.75], [6.64, 10.96, 7.57], [6.63, 5.93, 7.84], [1.66, 12.19, 8.23], [6.64, 0.28, 8.4], [0.0, 9.48, 8.69], [6.64, 7.76, 9.27], [0.0, 3.12, 9.39], [1.66, 10.02, 9.45], [1.67, 5.36, 9.37], [1.66, 3.62, 10.19], [1.66, 12.45, 10.37], [1.66, 7.05, 10.64], [0.0, 0.51, 10.67], [1.66, 1.82, 11.08], [1.66, 10.68, 11.23], [1.66, 8.87, 11.92], [1.66, 4.42, 11.96], [0.0, 11.05, 12.02], [3.32, 6.61, 11.96], [3.32, 4.83, 12.83], [0.0, 0.34, 12.85], [0.0, 8.37, 13.26], [1.66, 1.7, 13.26], [3.32, 3.06, 13.68], [0.0, 11.91, 13.7], [0.0, 10.14, 14.54], [0.0, 5.65, 14.56], [1.66, 12.32, 14.56], [1.66, 7.83, 14.58], [1.66, 6.07, 15.43], [1.66, 1.58, 15.45], [1.66, 9.61, 15.86], [0.0, 2.94, 15.86], [1.66, 4.3, 16.27], [1.66, 13.15, 16.29], [1.66, 11.38, 17.14], [1.66, 6.9, 17.16], [0.0, 0.23, 17.16], [3.32, 9.07, 17.18], [3.32, 7.31, 18.02], [0.0, 2.82, 18.04], [0.0, 10.85, 18.45], [1.66, 4.18, 18.45], [3.32, 5.55, 18.87], [0.0, 1.06, 18.89], [6.62, 12.63, 19.77], [6.61, 8.15, 19.73], [1.66, 1.42, 19.82], [1.66, 10.37, 19.77], [1.66, 8.58, 20.46], [1.66, 4.06, 20.71], [1.66, 12.2, 21.03], [6.62, 5.47, 21.01], [1.66, 6.8, 21.29], [1.66, 2.28, 21.54], [1.66, 0.52, 22.44], [1.66, 9.26, 22.21], [6.6, 2.67, 22.38], [3.23, 11.53, 22.44], [3.28, 9.81, 23.07], [0.08, 5.53, 23.24], [6.57, 13.3, 23.77], [1.66, 6.98, 23.39], [3.12, 8.34, 24.22], [0.05, 3.78, 23.89], [1.66, 2.98, 24.44], [1.66, 13.12, 25.07], [4.96, 6.36, 6.8], [4.99, 2.35, 7.09], [3.32, 2.12, 7.75], [3.32, 10.96, 7.57], [3.31, 5.93, 7.84], [4.98, 12.19, 8.23], [3.32, 0.28, 8.4], [3.32, 9.48, 8.69], [3.32, 7.76, 9.27], [3.32, 3.12, 9.39], [4.98, 10.02, 9.45], [4.99, 5.36, 9.37], [4.98, 3.62, 10.19], [4.98, 12.45, 10.37], [4.98, 7.05, 10.64], [3.32, 0.51, 10.67], [4.98, 1.82, 11.08], [4.98, 10.68, 11.23], [4.98, 8.87, 11.92], [4.98, 4.42, 11.96], [3.32, 11.05, 12.02], [6.64, 6.61, 11.96], [6.64, 4.83, 12.83], [3.32, 0.34, 12.85], [3.32, 8.37, 13.26], [4.98, 1.7, 13.26], [6.64, 3.06, 13.68], [3.32, 11.91, 13.7], [3.32, 10.14, 14.54], [3.32, 5.65, 14.56], [4.98, 12.32, 14.56], [4.98, 7.83, 14.58], [4.98, 6.07, 15.43], [4.98, 1.58, 15.45], [4.98, 9.61, 15.86], [3.32, 2.94, 15.86], [4.98, 4.3, 16.27], [4.98, 13.15, 16.29], [4.98, 11.38, 17.14], [4.98, 6.9, 17.16], [3.32, 0.23, 17.16], [6.64, 9.07, 17.18], [6.64, 7.31, 18.02], [3.32, 2.82, 18.04], [3.32, 10.85, 18.45], [4.98, 4.18, 18.45], [6.64, 5.55, 18.87], [3.32, 1.06, 18.89], [3.35, 12.62, 19.77], [3.35, 8.15, 19.73], [4.98, 1.46, 19.79], [4.98, 10.34, 19.85], [4.98, 8.55, 20.6], [4.98, 4.09, 20.67], [4.98, 12.11, 21.07], [3.34, 5.47, 21.01], [4.98, 6.83, 21.56], [4.98, 2.3, 21.48], [4.98, 0.49, 22.39], [4.98, 9.29, 22.4], [3.37, 2.67, 22.38], [0.09, 11.53, 22.44], [0.04, 9.8, 23.08], [3.24, 5.53, 23.24], [3.39, 13.3, 23.77], [4.98, 7.0, 23.82], [0.2, 8.34, 24.23], [3.27, 3.78, 23.89], [4.98, 3.96, 24.63], [4.98, 11.89, 24.52], [1.66, 11.57, 36.23], [4.98, 11.57, 36.4], [4.98, 11.56, 33.14], [1.65, 11.57, 33.09], [1.67, 11.62, 29.86], [4.98, 11.56, 29.91], [4.99, 11.3, 26.6], [1.66, 11.45, 26.55], [1.66, 4.9, 36.23], [4.98, 4.9, 36.4], [4.98, 4.9, 33.14], [1.65, 4.9, 33.09], [1.66, 4.95, 29.87], [4.98, 4.84, 29.98], [4.99, 4.84, 26.81], [1.66, 5.12, 26.66], [4.98, 1.57, 36.23], [1.66, 1.57, 36.4], [1.66, 1.57, 33.14], [4.98, 1.57, 33.09], [4.99, 1.5, 29.8], [1.66, 1.6, 29.82], [1.67, 1.72, 26.5], [4.99, 1.33, 26.34], [4.98, 8.24, 36.23], [1.66, 8.23, 36.4], [1.66, 8.23, 33.14], [4.98, 8.23, 33.09], [4.99, 8.21, 29.88], [1.66, 8.31, 29.85], [1.66, 8.28, 26.43], [4.98, 7.96, 26.75]], "relaxed_positions_A": [[1.64, 6.36, 6.8], [1.66, 2.35, 7.09], [0.0, 2.12, 7.75], [6.64, 10.96, 7.57], [6.63, 5.93, 7.84], [1.66, 12.19, 8.23], [6.64, 0.28, 8.4], [0.0, 9.48, 8.69], [6.64, 7.76, 9.27], [0.0, 3.12, 9.39], [1.66, 10.02, 9.45], [1.67, 5.36, 9.37], [1.66, 3.62, 10.19], [1.66, 12.45, 10.37], [1.66, 7.05, 10.64], [0.0, 0.51, 10.67], [1.66, 1.82, 11.08], [1.66, 10.68, 11.23], [1.66, 8.87, 11.92], [1.66, 4.42, 11.96], [0.0, 11.05, 12.02], [3.32, 6.61, 11.96], [3.32, 4.83, 12.83], [0.0, 0.34, 12.85], [0.0, 8.37, 13.26], [1.66, 1.7, 13.26], [3.32, 3.06, 13.68], [0.0, 11.91, 13.7], [0.0, 10.14, 14.54], [0.0, 5.65, 14.56], [1.66, 12.32, 14.56], [1.66, 7.83, 14.58], [1.66, 6.07, 15.43], [1.66, 1.58, 15.45], [1.66, 9.61, 15.86], [0.0, 2.94, 15.86], [1.66, 4.3, 16.27], [1.66, 13.15, 16.29], [1.66, 11.38, 17.14], [1.66, 6.9, 17.16], [0.0, 0.23, 17.16], [3.32, 9.07, 17.18], [3.32, 7.31, 18.02], [0.0, 2.82, 18.04], [0.0, 10.85, 18.45], [1.66, 4.18, 18.45], [3.32, 5.55, 18.87], [0.0, 1.06, 18.89], [6.62, 12.62, 19.75], [6.62, 8.14, 19.73], [1.66, 1.47, 19.74], [1.66, 10.33, 19.74], [1.66, 8.54, 20.49], [1.66, 4.06, 20.69], [1.66, 12.13, 21.03], [6.63, 5.46, 21.04], [1.66, 6.8, 21.36], [1.66, 2.26, 21.52], [1.66, 0.5, 22.29], [1.66, 9.31, 22.19], [6.6, 2.67, 22.35], [3.26, 11.52, 22.43], [3.28, 9.78, 23.08], [0.05, 5.49, 23.26], [6.59, 13.3, 23.74], [1.66, 6.88, 23.51], [3.15, 8.29, 24.18], [0.04, 3.74, 23.91], [1.66, 3.03, 24.46], [1.66, 13.47, 24.89], [4.96, 6.36, 6.8], [4.99, 2.35, 7.09], [3.32, 2.12, 7.75], [3.32, 10.96, 7.57], [3.31, 5.93, 7.84], [4.98, 12.19, 8.23], [3.32, 0.28, 8.4], [3.32, 9.48, 8.69], [3.32, 7.76, 9.27], [3.32, 3.12, 9.39], [4.98, 10.02, 9.45], [4.99, 5.36, 9.37], [4.98, 3.62, 10.19], [4.98, 12.45, 10.37], [4.98, 7.05, 10.64], [3.32, 0.51, 10.67], [4.98, 1.82, 11.08], [4.98, 10.68, 11.23], [4.98, 8.87, 11.92], [4.98, 4.42, 11.96], [3.32, 11.05, 12.02], [6.64, 6.61, 11.96], [6.64, 4.83, 12.83], [3.32, 0.34, 12.85], [3.32, 8.37, 13.26], [4.98, 1.7, 13.26], [6.64, 3.06, 13.68], [3.32, 11.91, 13.7], [3.32, 10.14, 14.54], [3.32, 5.65, 14.56], [4.98, 12.32, 14.56], [4.98, 7.83, 14.58], [4.98, 6.07, 15.43], [4.98, 1.58, 15.45], [4.98, 9.61, 15.86], [3.32, 2.94, 15.86], [4.98, 4.3, 16.27], [4.98, 13.15, 16.29], [4.98, 11.38, 17.14], [4.98, 6.9, 17.16], [3.32, 0.23, 17.16], [6.64, 9.07, 17.18], [6.64, 7.31, 18.02], [3.32, 2.82, 18.04], [3.32, 10.85, 18.45], [4.98, 4.18, 18.45], [6.64, 5.55, 18.87], [3.32, 1.06, 18.89], [3.35, 12.62, 19.75], [3.34, 8.14, 19.73], [4.98, 1.47, 19.76], [4.98, 10.32, 19.82], [4.98, 8.53, 20.6], [4.98, 4.09, 20.65], [4.98, 12.09, 21.09], [3.34, 5.46, 21.04], [4.98, 6.83, 21.55], [4.98, 2.29, 21.48], [4.98, 0.5, 22.38], [4.98, 9.32, 22.36], [3.36, 2.67, 22.35], [0.06, 11.52, 22.43], [0.04, 9.78, 23.08], [3.27, 5.49, 23.26], [3.37, 13.3, 23.74], [4.98, 6.99, 23.87], [0.17, 8.29, 24.18], [3.28, 3.74, 23.91], [4.98, 3.85, 24.65], [4.98, 12.06, 24.56], [1.66, 11.48, 36.34], [4.99, 11.48, 36.51], [4.99, 11.48, 33.25], [1.66, 11.48, 33.2], [1.66, 11.49, 29.95], [4.98, 11.47, 30.0], [4.98, 11.38, 26.67], [1.66, 11.33, 26.75], [1.66, 4.82, 36.34], [4.99, 4.82, 36.51], [4.99, 4.81, 33.25], [1.66, 4.81, 33.2], [1.66, 4.84, 29.98], [4.98, 4.78, 30.06], [4.98, 4.74, 26.88], [1.66, 5.07, 26.72], [4.99, 1.48, 36.34], [1.66, 1.48, 36.51], [1.67, 1.48, 33.25], [4.98, 1.48, 33.2], [4.98, 1.44, 29.93], [1.66, 1.51, 29.96], [1.66, 1.61, 26.62], [4.98, 1.38, 26.58], [4.99, 8.15, 36.34], [1.66, 8.15, 36.51], [1.67, 8.15, 33.25], [4.98, 8.15, 33.2], [4.98, 8.15, 30.0], [1.66, 8.17, 29.96], [1.66, 8.24, 26.62], [4.98, 7.92, 26.77]], "largest_force_eV_per_A": 0.032}, "notes_on_the_results": {"warnings": ["Alone, the slab of InGaO₃ has states deep in its gap, as a face that isn't fully reconstructed does. Its bare levels, the dipole and the work may therefore be far from a real surface's, and so may the line-up where the crystals hardly bond.", "The Fermi level has reached r²SCAN's own conduction band, whose carriers hold it back, so the barriers are less sure. The edges are read just behind the relaxed atoms.", "A negative barrier's size isn't reliable, since the edges were corrected after the charge had settled, and the k-mesh misses the band's extremum. It means that there is little or no barrier, and that the other is about the gap.", "LaSb has few states at its Fermi level, which its faces, strain or doping can therefore move, and it's calculated without spin–orbit coupling. On this k-mesh its slab shows a gap of 0.27 eV, within which that level is unsure, and the standard errors allow half of it."]}, "run_times": ["structure search with the learned potential PET-MAD and D3 (172 atoms): 560 s on 16 vCPUs (AMD EPYC).", "r²SCAN+rVV10 potentials and edges of a bulk crystal in our DFT code (10 atoms): 6 s on 16 vCPUs (AMD EPYC).", "HSE06 band edges of a bulk crystal in our DFT code (10 atoms): 8 s on 16 vCPUs (AMD EPYC).", "r²SCAN+rVV10 relaxation of a slab in our DFT code, 3 runs (32 to 172 atoms): 71 to 797 s each on 16 vCPUs (AMD EPYC).", "r²SCAN+rVV10 single point of a slab in our DFT code, 2 runs (140 to 172 atoms): 163 to 456 s each on 60 vCPUs (Intel Xeon).", "r²SCAN+rVV10 single point of a slab in our DFT code (32 atoms): 85 s on 16 vCPUs (AMD EPYC)."]}